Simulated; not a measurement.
{"reaction": "Hf(CH3)2Cp2 + SiH(OSiH3)3 → HfH(CH3)2Cp + Si(OSiH3)3(cyclo[CHCHCHCHCH])", "site": "SiH(OSiH3)3 stands for a hydride. The surface is silica.", "what": "Exchange. It breaks Hf–C and Si–H, and makes Hf–H and Si–C.", "abbreviations": {"Cp": "cyclopentadienyl, C5H5"}, "about": "In area-selective deposition, unwanted growth often starts at a few sites or flaws of the surface that should stay bare. This is one first reaction at such a site, of a precursor, a fragment of one, an inhibitor, a co-reactant or a by-product. The second reactant is a small molecule that stands for one site of a surface, and its other groups only cap the bonds that would go on into the solid. It's free in the gas, so it lacks the solid's stiffness, crowding and neighbouring sites, and a cap that bends round and binds can set a value or a trend. Each molecule is taken as a monomer, though some dimerise, as many of Al's do. The entropies and rates are those of two free molecules, so they don't give a chance of sticking to a surface. The reaction was listed by rule, so the same pair may react faster in another way, and its molecules may never have been made. A complex may be held by a cap, and needn't be the lowest. Formulas show which atoms were joined at the start, and no multiple bonds.", "method": {"program": "PySCF 2.15.1, in Gaussian basis sets with density fitting. Elements beyond Kr have scalar-relativistic core potentials, and lighter ones no relativity.", "search": "The learned potential OrbMol-v2 searched each molecule's shapes, conformers and spins. It sought the path from random guesses with the bonds half made, and by drawing the free molecules together, and followed each saddle down on both sides. Isomers of one complex are taken to interconvert freely.", "structures": "The lowest few forms of each molecule and the lowest path's saddles were relaxed in ωB97X-D3(BJ), in def2-TZVP with def2-SVP on C and H. So were that path's intermediates, and the reactants' complex and the deepest one where the potential binds them by over 34 kJ/mol, in one whole spin. That functional also gave the harmonic vibrations (by finite differences), the dipoles, the Mayer bond orders and the Hirshfeld charges, whose free atoms are spherical, spin-restricted Hartree–Fock ones.", "energies": "Single points on those structures in def2-TZVPD, with no counterpoise correction. ωB97M-V is the main method, and each molecule has the spin that is lowest in it. Open shells are unrestricted, and so is a singlet saddle, pair's complex or molecule with a partly filled d shell, where ωB97X-D3(BJ) finds that lower. Those states were tested for stability only in that functional, from which the others start. The d⁰ molecules of Cr, Ru and Os were tested too, unless a doubt says otherwise, but are taken as open shells only where all four functionals prefer that by 8 kJ/mol or more, since exact exchange favours it. Other singlet molecules are restricted and untested. r²SCAN has no exact exchange, and usually puts barriers too low. Spin–orbit coupling is left out, but for the levels of free O, OH and halogen atoms, which are from separate first-order PBE0 runs in our DFT code.", "thermal_terms": "Ideal gases at 1 bar, of rigid rotors with unscaled harmonic vibrations, each in one conformer. The entropy of modes under about 100 cm⁻¹ is damped by Grimme's formula. All the methods share these terms.", "rates": "Transition-state theory from the free reactants over each saddle, with Eckart's tunnelling. That is in series with their meeting, as hard spheres 5 Å across, and with the products' parting, by detailed balance with such a meeting (or for a single product, with its falling apart at kT/h). They're forward rates, in the limit of high pressure, with any complex in a steady state. An error of 10 kJ/mol changes one eightfold at 300 °C. The shared entropies' error can be tenfold too, and isn't in the spread."}, "known_errors": ["Against measurements on small molecules, ωB97M-V missed three of our five marks. Its reaction enthalpies are off by 7 kJ/mol on average (8%) in 27 cases with no transition metal, which passed, and by 20 (24%) in 14 with one, which missed. Its 16 rates of abstraction are off threefold on average, which passed. Its 12 other rates are off twentyfold, and their changes between like cases by 106%, which missed. The worst are its only two of transition metals: Ti(NMe2)4 with NH3 is ten million times too slow, for no known reason, and Fe(CO)4 with H2, which changes spin, 20,000 times too fast. Its 20 activation energies are off by 7 kJ/mol (42%), which missed. In that order CCSD(T), which lacks that Ti case, is off by 6%, 16%, elevenfold, eightfold and 21%. Four more cases have no calculated rate. Nearly all the rates are of silanes and germanes, and none is of Mo, W, Ru, Rh or Ir, nor of an exchange between centres, a silylation, an addition to an oxo or a transfer of O.", "In 47 random cases with a rate, most of them small, a separate search from other random starts gave one over ten times higher in 1 (2%), by 300,000 times, and over ten times lower in 2.", "DFT refines only the potential's lowest saddle for a stage, unless that fails. ", "No site's model was checked against a measurement on a surface. So a small difference between two sites may be chance."], "molecules": {"Hf(CH3)2Cp2": {"spin": "singlet", "reacting_bonds": ["Hf–C 2.50 Å, order 0.35; summed over that group's 5 donor atoms, 1.67"], "charges_e": ["Hf +0.53"], "dipole_D": 1.9, "symmetry_number": 2}, "SiH(OSiH3)3": {"spin": "singlet", "reacting_bonds": ["Si–H 1.47 Å, order 0.97"], "charges_e": ["Si +0.56"], "dipole_D": 0.9, "symmetry_number": 3}, "HfH(CH3)2Cp": {"spin": "singlet", "reacting_bonds": ["Hf–H 1.88 Å, order 0.96"], "charges_e": ["Hf +0.61"], "dipole_D": 1.84, "symmetry_number": 1}, "Si(OSiH3)3(cyclo[CHCHCHCHCH])": {"spin": "singlet", "reacting_bonds": ["Si–C 1.87 Å, order 0.98"], "charges_e": ["Si +0.56"], "dipole_D": 0.71, "symmetry_number": 1}}, "reaction_enthalpy_at_298_K_kJ_mol": {"ωB97M-V": 166.3, "PW6B95-D3(BJ)": 179.2, "PBE0-D3(BJ)": 162.2, "r²SCAN-D4": 161.3, "range": "17.9 kJ/mol, 11% of their mean size", "signs": "agree"}, "of_which_zero_point_kJ_mol": -15.6, "reaction_entropy_at_298_K_J_mol_K": 38.1, "ωB97M-V_reaction_free_energy_at_1_bar_kJ_mol": {"100 °C": 152.5, "200 °C": 149.0, "300 °C": 145.6, "400 °C": 142.0}, "paths": [{"whole_spin": "singlet", "tries": 248, "path": "The lowest found. A lower one may exist.", "stages": [{"imaginary_mode_cm-1": "107i", "enthalpy_over_the_free_reactants_at_298_K_kJ_mol": {"ωB97M-V": 157.6, "PW6B95-D3(BJ)": 148.2, "PBE0-D3(BJ)": 151.5, "r²SCAN-D4": 156.0, "range": "9.4 kJ/mol, 6% of their mean size", "signs": "agree"}, "of_which_zero_point_kJ_mol": 4.9, "entropy_at_298_K_J_mol_K": -226.0, "parting": ["Hf–C 2.51 Å, order 0.47; summed over that group's 5 donor atoms, 0.71", "Si–H 1.50 Å, order 0.74"], "forming": ["Hf–H 2.26 Å, order 0.21", "Si–C 2.72 Å, order 0.21"], "other_bonds_between_the_two": ["Hf–O 2.40 Å, order 0.20", "Hf–Si 3.05 Å, order 0.20", "C–Si 2.65 Å, order 0.22"], "charge_on_the_first_reactants_atoms_e": -0.01, "structure_Å": "Hf 0.00 0.00 0.00; C 0.27 -1.89 1.17; H 0.43 -1.65 2.24; H 1.11 -2.54 0.86; H -0.65 -2.50 1.13; C -2.02 0.10 0.96; H -2.64 0.96 0.65; H -2.61 -0.81 0.77; H -1.88 0.17 2.05; C 0.48 -1.38 -2.05; H 1.24 -2.15 -1.99; C 0.67 -0.03 -2.43; H 1.62 0.44 -2.71; C -0.59 0.62 -2.37; H -0.78 1.67 -2.62; C -1.56 -0.32 -1.95; H -2.62 -0.13 -1.80; C -0.90 -1.56 -1.75; H -1.36 -2.48 -1.40; C 1.78 3.27 1.60; H 2.75 3.66 1.92; C 1.44 2.86 0.29; H 2.08 2.91 -0.59; C 0.06 2.49 0.31; H -0.59 2.48 -0.58; C -0.43 2.73 1.64; H -1.46 2.56 1.97; C 0.62 3.20 2.42; H 0.57 3.44 3.48; Si 3.52 -1.11 -0.57; H 4.84 -0.84 0.05; H 3.58 -0.82 -2.02; H 3.15 -2.52 -0.35; O 2.39 -0.11 0.13; Si 2.51 0.72 1.59; H 1.03 0.85 1.83; O 2.83 -0.30 2.82; Si 4.21 -0.62 3.67; H 3.90 -1.70 4.63; H 5.29 -1.07 2.76; H 4.66 0.59 4.41; O 3.95 1.49 1.47; Si 4.87 2.21 0.32; H 4.45 1.76 -1.03; H 6.28 1.83 0.54; H 4.73 3.69 0.40"}], "lowest_complexes_found": [{"what": "the products' complex", "enthalpy_over_the_free_reactants_at_298_K_kJ_mol": {"ωB97M-V": 111.2, "PW6B95-D3(BJ)": 106.8, "PBE0-D3(BJ)": 102.6, "r²SCAN-D4": 111.0, "range": "8.6 kJ/mol, 8% of their mean size", "signs": "agree"}, "entropy_at_298_K_J_mol_K": -222.5, "parting": ["Hf–C 4.09 Å, order 0.00", "Si–H 2.48 Å, order 0.09"], "forming": ["Hf–H 1.90 Å, order 0.64", "Si–C 1.87 Å, order 0.99"], "other_bonds_between_the_two": ["Hf–Si 3.16 Å, order 0.26", "Hf–H 2.21 Å, order 0.18", "Hf–O 2.32 Å, order 0.29"], "charge_on_the_first_reactants_atoms_e": 0.04}]}], "rates": {"°C": [100, 200, 300, 400], "log10_rate_constant_cm3_per_molecule_and_s": {"ωB97M-V": [-40.2, -35.3, -32.1, -29.8], "PW6B95-D3(BJ)": [-38.9, -34.3, -31.2, -29.1], "PBE0-D3(BJ)": [-39.4, -34.7, -31.5, -29.3], "r²SCAN-D4": [-40.0, -35.2, -32.0, -29.7], "range": [1.3, 1.0, 0.9, 0.7]}, "ωB97M-V_log10_chance_per_collision": [-30.6, -25.7, -22.5, -20.2], "ωB97M-V_limited_at_300_°C_by": "a saddle", "ωB97M-V_tunnelling_factor_at_the_highest_saddle": [1.0, 1.0, 1.0, 1.0]}, "doubts": ["Some of these results are doubtful; see the notes after them."], "notes_on_the_results": {"doubts": ["The highest saddle is also held by another of the model's groups (Hf–O 2.40 Å, order 0.20). Unless that is a neighbouring group of the site itself, a surface may not offer it, so the saddle may lie too low."]}, "run_times": ["search over shapes, conformers and spins, with the learned potential OrbMol-v2, 2 runs (26 to 29 atoms): 172 to 193 s each on 16 vCPUs (AMD EPYC).", "ωB97X-D3(BJ) relaxations and vibrations, and single points in four functionals, in PySCF, 3 runs (17 to 29 atoms): 1,015 to 4,411 s each on 8 vCPUs (AMD EPYC, Intel Xeon).", "search over shapes, conformers and spins, with the learned potential OrbMol-v2, 2 runs (17 to 20 atoms): 54 to 73 s each on 4 vCPUs (AMD EPYC, Intel Xeon).", "ωB97X-D3(BJ) relaxations and vibrations, and single points in four functionals, in PySCF (26 atoms): 2,479 s on 16 vCPUs (AMD EPYC).", "search for a reaction's path, with the learned potential OrbMol-v2 (46 atoms): 4,819 s on 16 vCPUs (Intel Xeon).", "ωB97X-D3(BJ) saddle search and vibrations, and single points in four functionals, in PySCF (46 atoms): 17,403 s on 32 vCPUs (AMD EPYC).", "ωB97X-D3(BJ) relaxation of a complex, its vibrations, and single points in four functionals, in PySCF (46 atoms): 15,613 s on 32 vCPUs (AMD EPYC).", "search for a reaction's path, with the learned potential OrbMol-v2 (46 atoms): 6,967 s on 32 vCPUs (AMD EPYC)."]}